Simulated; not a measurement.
{"film": "amorphous In–Zn oxide (In:Zn = 1:3)", "defect": "one F in place of an O", "series": "F atoms in place of O in amorphous In–Zn oxide (In:Zn = 1:3), from site to site", "method": "Plane-wave PAW DFT in our DFT code, at the one k-point (¼, ¼, ¼) and at the film's own fixed lattice. r²SCAN found the structures, with the middle of a smooth cutoff at 330 eV in the searches and then at 540 eV. HSE06, DD-PBE0 and HISS are single points at those structures, at 510 eV. DD-PBE0 has 1/ε∞ = 0.252 of exact exchange, by the film's calculated ε∞, and HISS is a double range-separated hybrid. An even number of electrons was relaxed without spin, and then tested for a lower magnetic state in r²SCAN, but not in the hybrids. \"HSE06, relaxed\" is no single point, but has each structure converged again in HSE06. At each charge DFT relaxed starting structures about the site. Where a first round of those gave a form of the wanted sort, with an even number of electrons, a learned potential proposed more. The lowest form of that sort was taken, which needn't be the lowest in the cell. Where hops were searched, it then settled, step by step, into any lower minimum that it reaches with its charge kept, either over less than 0.2 eV or, if that minimum is no hop away, by a way no higher than its lowest hop. The film wasn't annealed about it. At +1 it's the ion F⁻ at the chosen O's site, or within 2.5 Å of it. At −1, r²SCAN searched for a form that traps two further electrons on metals, of which one lies within 4.2 Å of that site or of the ion. Where there is none, or the level (+1/−1) lies over the conduction edge, it's a shallow donor as far as this search shows, and any such trap is at most metastable. Its starts had the ion at or beside its site, so that form and level are for an ion that has had no time to diffuse away. Parting into a neutral vacancy and a distant ion is often lower, and is estimated apart, where both were calculated. That adds the vacancy's formation energy to that of the added ion that is its cell's lowest in r²SCAN, with no interaction or barrier. Charge 0 wasn't searched, since all three traps of one electron that we tested gave it to the band in a larger cell. A hop moves the defect by over 1.5 Å, or changes which anions are bonded to each other. It keeps its charge all the way, and in r²SCAN has a barrier back of at least 0.15 eV. Ways on which the charge leaves for a band weren't aimed at, and don't count. A move of under 2.5 Å counts only if the ion both loses a metal and gains one. Changing places with an O was hardly searched. A hop may only cross the void that it's in, and leaving that can take several times as much, so the lowest doesn't show how mobile it is. Its hops were aimed at places between the film's atoms. Most leave its own site vacant, though an O may move in. Those by way of a second vacancy, which may be far lower, weren't searched. A hop's barrier is r²SCAN's highest saddle over the start, with no zero-point energy or correction for images. Where it has several, those within 0.1 eV of that one were tested too, and some lower ones, as where its prefactor is large. Its rate adds the waiting time over any of them that lengthens the wait by a quarter or more in some method. An untested one may still be the slowest. A rate is along that one way, and counts no time in any minimum but the start. A hop's end may fall further. A single hop may be undone, so these aren't the activation energies of diffusion. Climbing-image nudged elastic bands (NEBs) ran towards the likeliest neighbouring minima. A saddle was sought at each hump, and any that converged was relaxed down both sides, until saddles, or NEBs with no hump, joined the two ends, or a few rounds had run. The lowest hops found are given, with each sort of end in turn. Rates are from harmonic transition-state theory with quantum modes and no thermal expansion, times Skodje and Truhlar's tunnelling factor for a parabolic barrier. A prefactor is one saddle's rate divided by exp(−barrier/kT), so it includes the zero-point energy, which the barrier leaves out. Every method's rate has r²SCAN's prefactor, in which any other mode within 15 cm⁻¹ of zero counts as 15. The modes are the whole cell's, at the lower cutoff. Structures and charges are r²SCAN's. A way that was still unjoined after a few rounds of NEBs was dropped, unless those put it under every joined hop, in which case more were run. In, Ga and Zn count as bonded to O, F or N within 2.65, 2.35 and 2.5 Å, and to Cl within 0.35 more. Two anions are bonded within 2.1 Å, or 2.3 with Cl. A metal's count of O leaves out an added O₂. Its bond to O is broken or made if it passes that length by 0.15 Å on both sides.", "film's_making": "The film is modelled by 7 cubic, periodic and stoichiometric cells of 153 atoms, with no surface and no hydrogen of their own. A learned potential cooled each from a melt, at 30 K/ps from 1,900 to 700 K, at no pressure. Most compositions were cooled more slowly, but those like this one then tend to crystallise. 3 more of this film's cells were dropped for beginning to crystallise. r²SCAN relaxed the cells to zero pressure, though a cube keeps a shear stress of about 1 GPa, and aged them: it put a vacancy (neutral, and +2) or a proton at each O, or a hydride beside each metal atom, relaxed, undid that and relaxed again, and kept any form that was over 0.04 eV lower with no O–O or metal–metal bond. A wider search can still find lower ones. A sputtered or ALD film isn't made so, and its structure may differ.", "known_errors": "At 14 sites of seven such defects in two compositions, r²SCAN's search was repeated with about twice the starts and paths. Two, of F and Cl in an O's place, found lower starts and hadn't ended. Of the others' 14 lowest barriers, eight stayed within 0.05 eV, and six fell, by 3 to 23%, so a lower hop is often missed. Converged again in cells four times as large, in r²SCAN at the lower cutoff, 13 barriers moved by 0.06 eV (root mean square; 4% of their mean), and one of them by about 20%. Another, which moves 26 atoms, didn't converge there. At the same structures, 94 r²SCAN barriers, none of them O₂'s, differed in VASP by 0.05 eV (root mean square; 4% of their mean), and the oxide ion's by 9%. Against the RPA at the same structures, 131 barriers of F, Cl, N₂ and the oxide ion differed by 8% in r²SCAN, 4% in HSE06, 5% in DD-PBE0 and 14% in HISS (root mean squares, over their mean of 1.3 eV). These defects' prefactors weren't tested, and nor was the harmonic approximation.", "lab_check": "We know of no measured barrier or rate that is surely this defect's, so these values are unchecked.", "cell": {"atoms": "In18 Zn54 O81", "side_Å": 12.36, "film's_density_g/cm³": 6.03}, "site": "cell 4, site 120 (In2Zn2), an O that was chosen at random, apart from its cell's others", "charges": [{"charge": "+1", "start": {"it_is": "a fluoride ion", "its_anions": [{"atom": "F", "its_metals_(and_how_many_O_each_has)": "In at 2.16 Å (5 O), In at 2.31 Å (4 O), Zn at 2.46 Å (4 O)", "Bader_charge_e": -0.81}]}, "search": "54 relaxations at neighbouring places, 55 NEBs and 55 saddles, some of which may be the same", "hops": [{"hop": "F moves to another place", "its_move_Å": 3.46, "its_metals": {"kept": "Zn", "lost": "In2", "gained": "Zn"}, "from_its_site_at_the_start_and_the_end_Å": [0.3, 3.5], "an_O_ends_within_1_Å_of_where_it_was": false, "saddles_on_the_way": 2, "film's_change": {"furthest_move": "F by 3.46 Å", "move_over_0.5_Å": "1 F, 1 O and 2 Zn", "bonds_broken": "2 Zn–O", "bonds_made": "2 Zn–O"}, "saddle": {"its_unstable_mode_moves_most": "F", "its_anions": [{"atom": "F", "its_metals_(and_how_many_O_each_has)": "Zn at 1.92 Å (4 O), Zn at 2.05 Å (4 O)", "Bader_charge_e": -0.8}], "atoms_within_3.5_Å_of_the_moving_F_xyz": "F 0.00 0.00 0.00; Zn 1.80 0.08 0.67; Zn -1.60 -0.03 -1.28; O 1.45 2.03 -0.59; Zn 0.07 -2.55 0.26; O -1.43 -1.96 -0.88; O -2.59 0.27 0.37; O 1.70 -1.88 1.02; Zn -1.88 1.99 0.85; Zn 0.48 2.02 -2.29; O -1.47 1.67 -2.34; Zn -2.56 -1.86 0.75; O 2.18 0.93 2.42", "imaginary_wavenumber_cm⁻¹": 92}, "end": {"it_is": "a fluoride ion", "its_anions": [{"atom": "F", "its_metals_(and_how_many_O_each_has)": "Zn at 2.01 Å (3 O), Zn at 2.02 Å (4 O)", "Bader_charge_e": -0.81}]}, "end_over_the_start_eV": {"r²SCAN": 1.4, "HSE06": 1.47, "DD-PBE0": 1.48, "HISS": 1.6, "HSE06, relaxed": 1.46}, "barrier_eV": {"r²SCAN": 1.78, "HSE06": 1.82, "DD-PBE0": 1.82, "HISS": 1.87, "HSE06, relaxed": 1.81}, "barrier's_range_across_methods": {"eV": 0.1, "percent_of_their_mean": 5}, "zero-point_change_eV": 0.01, "rates": {"100 °C": {"prefactor_THz": 15.0, "log10_of_the_rate_per_second": {"r²SCAN": -10.8, "HSE06": -11.4, "DD-PBE0": -11.4, "HISS": -12.1, "HSE06, relaxed": -11.3}, "range_in_decades": 1.3}, "250 °C": {"prefactor_THz": 17.0, "log10_of_the_rate_per_second": {"r²SCAN": -3.9, "HSE06": -4.3, "DD-PBE0": -4.3, "HISS": -4.8, "HSE06, relaxed": -4.2}, "range_in_decades": 0.9}, "400 °C": {"prefactor_THz": 18.0, "log10_of_the_rate_per_second": {"r²SCAN": 0.0, "HSE06": -0.3, "DD-PBE0": -0.4, "HISS": -0.8, "HSE06, relaxed": -0.3}, "range_in_decades": 0.7}}}], "barriers_of_the_other_hops_that_were_found,_in_r²SCAN_at_the_lower_cutoff_eV": [1.86, 1.98, 2.04, 2.11, 2.83, 2.98, 3.27, 3.33], "notes": ["While its hops were searched, it settled 0.56 eV under the first search's lowest form, in r²SCAN, and they start from there."]}], "note_on_the_runs": "A run of rough relaxations has up to four, with the time of all and the steps of the longest.", "run_times": ["rough r²SCAN relaxations of a search, in our DFT code, 15 runs (153 atoms): 218 to 2,503 s each on 4 vCPUs (AMD EPYC, Intel Xeon).", "rough r²SCAN bands, with their saddles and descents, in our DFT code, 55 runs (153 atoms): 162 to 4,813 s each on 4 vCPUs (AMD EPYC, Intel Xeon).", "r²SCAN saddle search and single point, in our DFT code (153 atoms): 295 s on 8 vCPUs (Intel Xeon).", "single points in HSE06, DD-PBE0, HISS, with the search for lower states, in our DFT code, 2 runs (153 atoms): 35 to 36 s each on one H100.", "HSE06 saddle search and single point, in our DFT code (153 atoms): 29 s on one H100.", "r²SCAN relaxation and single point, in our DFT code (153 atoms): 300 s on 8 vCPUs (Intel Xeon).", "HSE06 relaxation and single point, in our DFT code (153 atoms): 21 s on one H100.", "the whole cell's rough r²SCAN force constants, by finite differences, in our DFT code, 2 runs (153 atoms): 148 to 149 s each on one H100."]}